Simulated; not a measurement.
{"material": "R-3m Sr₂NI(0001) on F-43m GaP(111)B", "family": "junctions of semiconductors and insulators", "design": {"substrate": "GaP", "film": "Sr2NI", "fit": 1}, "method": "One abrupt interface between two stoichiometric slabs in vacuum, at 0 K, with the film strained to the substrate. Indices are on the axes of each space group's standard setting. Each crystal was relaxed beforehand in r²SCAN+rVV10 in VASP. The learned potential PET-MAD ranked its faces and endings, and with D3 chose the arrangement, and but for magnetic metals and some other magnets set the film's thinning and inner displacements and each slab's far face, which DFT holds as they are. r²SCAN+rVV10 in our DFT code (PAW, 480 eV, dipole correction) relaxed up to 6 Å on each side of the interface, and the same atoms of each slab alone, for up to three pairs of endings. The values are those of the pair with the highest work of separation less the cost of its two cuts, which is the potential's less what the bare slabs gain in DFT. Band edges are those of the unstrained bulk crystals in HSE06, plus any spin–orbit shift from r²SCAN in VASP, lined up by the atoms' potentials in each slab's middle, and followed to the interface along any field there.", "check_against_measurements": {"summary": "The valence offsets were compared with published measurements on 103 pairs, whatever face was measured, and the conduction offsets on 40, many of them derived from measured gaps. They were 0.91 and 0.93 eV off (root mean square). Half of the valence offsets were within 0.38 eV, but 19 missed by over 1 eV, and the worst by 3.9 eV. Sorted afterwards, those with a face that is said to be made neutral by a partly filled plane, or with a warning of a field, did no better than predicting no change, and those with a gap of over 6 eV were about 1.2 eV off. The work and the dipole are unchecked. About a fifth of the library was added after this comparison: most of its magnets, ordered alloys and semimetals, every crystal of over 24 atoms, and those with Pr, Nd or a noble gas.", "properties": {"valence offset": {"bar": "missed, with a mean error in a change of 0.92 eV, against a bar of 0.35 and 1.76 for predicting no change", "least_change_taken_as_resolved": "0.95 eV"}, "conduction offset": {"bar": "missed, with a mean error in a change of 0.70 eV, against a bar of 0.35 and 1.42 for predicting no change", "least_change_taken_as_resolved": "0.95 eV"}}}, "known_limit": "Our DFT code often warns that a k-mesh, which is shifted off Γ, lacks the crystal's symmetry. For 107 bulk crystals with that warning, the HSE06 gaps were within 0.1 eV of VASP's. Its effect on the slabs is untested.", "warnings": ["Nothing tests how far the two crystals would react in time, or whether this interface could be grown. Other faces, endings or oxygen contents can give very different values."], "caution": "Some of these results are doubtful; see the notes after them.", "substrate": {"formula": "GaP", "space_group": "F-43m", "lattice_lengths_A": [5.434, 5.434, 5.434], "face": "(111)B", "cells_in_the_ending": 4, "outer_planes_before_relaxing": "Ga, P₄ at 2.4 Å", "on_the_relaxed_bare_face": "each element's outermost atom lies at a depth of 0.0 Å for Ga and 0.9 Å for P", "hse06_gap_eV": 2.21, "r2scan_rvv10_gap_without_spin_orbit_coupling_eV": 1.79, "spin_orbit_coupling_included": true, "bare_ionisation_energy_eV": 5.19, "bare_electron_affinity_eV": 2.97}, "film": {"formula": "Sr2NI", "space_group": "R-3m", "lattice_lengths_A": [4.003, 4.003, 23.135], "face": "(0001)", "cells_in_the_ending": 2, "outer_planes_before_relaxing": "I, Sr₂ at 2.5 Å", "on_the_relaxed_bare_face": "each element's outermost atom lies at a depth of 0.0 Å for I, 2.5 Å for Sr and 3.8 Å for N", "note": "The lattice lengths are the unstrained crystal's, and the bare levels the strained film's.", "hse06_gap_eV": 2.8, "r2scan_rvv10_gap_without_spin_orbit_coupling_eV": 2.2, "spin_orbit_coupling_included": true, "bare_ionisation_energy_eV": 5.85, "bare_electron_affinity_eV": 3.05}, "fit": "4 cells of Sr₂NI(0001) on 4 of GaP(111)B, with [11-20] along [10-1], in 51.2 Å² and 112 atoms; the film is strained by −4.0% and −4.0% in the plane and +2.2% along its normal", "values": {"valence_offset_eV": -1.76, "conduction_offset_eV": -1.17, "work_of_separation_J_per_m2": 0.17, "shortest_distance_across_A": 2.98, "interface_dipole_eV": -1.09, "alignment": "staggered (type II), with the lower conduction edge in Sr₂NI and the higher valence edge in GaP"}, "standard_errors": {}, "definitions": {"valence_offset_eV": "The film's valence edge less the substrate's.", "conduction_offset_eV": "The film's conduction edge less the substrate's.", "work_of_separation_J_per_m2": "The energy to part the interface into two relaxed slabs, with the film still strained.", "shortest_distance_across_A": "The shortest distance between an atom of the substrate and one of the film.", "interface_dipole_eV": "How far joining raises the film's levels against the substrate's, from where a common vacuum level puts them."}, "search": ["the learned potential PET-MAD, with D3's dispersion, relaxed 32 placings of 2 pairs of endings, and has a work of separation of 0.21 J/m² for this one", "GaP(111)B is made neutral by a partly filled outer plane, and ends, before relaxing and in 4 cells of its face, in Ga, P₄ at 2.4 Å", "Sr₂NI(0001) is made neutral by a partly filled outer plane, and ends, before relaxing and in 2 cells of its face, in I, Sr₂ at 2.5 Å"], "other_endings": ["in the same DFT with GaP ending in P₃, Ga₄ at 0.8 Å, which ranks 0.15 J/m² behind: valence offset +0.37 eV, conduction offset +0.96 eV, dipole −0.28 eV and work of separation 0.15 J/m², with a bare ionisation energy of 6.50 eV for GaP and I–P nearest across (its joined cell's furthest atom, of I, moved 2.19 Å; less sure, for states deep in a bare slab's gap, a rearranged joined cell and a rearranged bare slab)"], "bonding": "shortest distance across 2.98 Å (I–Ga, the film's atom first); contacts within 1.17 times their covalent radii and 0.7 Å of both atoms' shortest: I–Ga 2.0 per nm² at 2.98 Å", "structure": {"cell_A": [[7.685, 0.0, 0.0], [-3.843, 6.656, 0.0], [0.0, 0.0, 64.0]], "symbols": "Ga Ga Ga P P P P Ga Ga Ga Ga P P P P Ga Ga Ga Ga P P P P Ga Ga Ga Ga P P P P Ga Ga Ga Ga P P P P Ga Ga Ga Ga P P P P Ga Ga Ga Ga P P P P Ga Ga Ga Ga P P P P Ga I Sr Sr N N Sr Sr I I Sr Sr N N Sr Sr I I Sr Sr N N Sr Sr I I Sr Sr N N Sr Sr I I Sr Sr N N Sr Sr I I Sr Sr N N Sr Sr I", "substrate_atoms": 64, "positions_from_the_learned_potential_A": [[0.14, 4.36, 7.21], [1.92, 1.27, 7.22], [3.71, 4.36, 7.21], [4.05, 2.1, 7.31], [1.92, 5.79, 7.32], [-0.21, 2.1, 7.32], [-1.92, 5.55, 7.38], [1.92, 5.56, 9.71], [3.85, 2.22, 9.71], [-1.92, 5.55, 9.79], [-0.01, 2.22, 9.71], [5.77, 3.32, 10.53], [7.68, 0.01, 10.53], [1.92, 3.33, 10.52], [3.85, 0.01, 10.53], [-0.0, 0.0, 12.88], [-1.92, 3.33, 12.88], [3.84, 0.0, 12.88], [1.92, 3.33, 12.88], [0.0, 4.44, 13.66], [1.92, 1.11, 13.66], [3.84, 4.44, 13.66], [5.76, 1.11, 13.66], [1.92, 1.11, 16.01], [-0.0, 4.44, 16.01], [5.76, 1.11, 16.01], [3.84, 4.44, 16.01], [1.92, 5.55, 16.8], [3.84, 2.22, 16.8], [-1.92, 5.55, 16.8], [0.0, 2.22, 16.8], [3.84, 2.22, 19.15], [1.92, 5.55, 19.15], [-0.0, 2.22, 19.15], [-1.92, 5.55, 19.15], [-0.0, 0.0, 19.94], [-1.92, 3.33, 19.94], [3.84, 0.0, 19.94], [1.92, 3.33, 19.94], [-1.92, 3.33, 22.29], [-0.0, 0.0, 22.29], [1.92, 3.33, 22.29], [3.84, 0.0, 22.29], [1.92, 1.11, 23.07], [-0.0, 4.44, 23.07], [5.76, 1.11, 23.07], [3.84, 4.44, 23.07], [0.03, 4.46, 25.44], [1.92, 1.11, 25.43], [3.81, 4.45, 25.44], [5.76, 1.07, 25.44], [3.85, 2.22, 26.13], [1.92, 5.54, 26.43], [-0.01, 2.22, 26.14], [-1.92, 5.54, 26.13], [1.92, 5.54, 29.0], [3.96, 2.28, 28.45], [-1.92, 5.4, 28.46], [-0.13, 2.28, 28.46], [5.76, 3.32, 29.49], [0.13, 0.07, 29.35], [1.92, 3.17, 29.35], [3.71, 0.07, 29.36], [1.91, 1.1, 30.54], [5.74, 3.36, 56.79], [5.74, 1.17, 54.32], [3.81, 4.42, 54.36], [3.81, 2.23, 52.97], [1.89, 5.59, 52.99], [3.81, 0.01, 51.65], [5.73, 3.36, 51.63], [-0.03, 4.46, 49.07], [5.74, 1.13, 49.07], [3.82, 2.24, 46.48], [1.89, 5.57, 46.48], [5.74, 3.35, 45.13], [3.82, 0.02, 45.13], [5.74, 1.13, 43.78], [-0.03, 4.46, 43.78], [1.89, 5.57, 41.19], [3.82, 2.24, 41.19], [5.74, 3.35, 38.62], [3.81, 0.02, 38.64], [-0.0, 4.47, 37.25], [5.73, 1.1, 37.24], [-0.03, 2.24, 35.93], [1.89, 5.56, 35.95], [5.74, 3.35, 33.51], [1.89, 3.36, 56.79], [1.89, 1.17, 54.32], [-0.03, 4.42, 54.36], [-0.03, 2.23, 52.97], [-1.95, 5.59, 52.99], [7.66, 0.01, 51.65], [1.89, 3.36, 51.63], [3.82, 4.46, 49.07], [1.89, 1.13, 49.07], [-0.03, 2.24, 46.48], [-1.95, 5.57, 46.48], [1.89, 3.35, 45.13], [7.66, 0.02, 45.13], [1.89, 1.13, 43.78], [3.82, 4.46, 43.78], [-1.95, 5.57, 41.19], [-0.03, 2.24, 41.19], [1.89, 3.34, 38.64], [7.66, 0.02, 38.64], [3.78, 4.47, 37.25], [1.89, 1.13, 37.36], [3.82, 2.24, 35.92], [-1.95, 5.57, 35.92], [1.9, 1.14, 33.41]], "relaxed_positions_A": [[0.14, 4.36, 7.21], [1.92, 1.27, 7.22], [3.71, 4.36, 7.21], [4.05, 2.1, 7.31], [1.92, 5.79, 7.32], [-0.21, 2.1, 7.32], [-1.92, 5.55, 7.38], [1.92, 5.56, 9.71], [3.85, 2.22, 9.71], [-1.92, 5.55, 9.79], [-0.01, 2.22, 9.71], [5.77, 3.32, 10.53], [7.68, 0.01, 10.53], [1.92, 3.33, 10.52], [3.85, 0.01, 10.53], [0.0, 0.0, 12.88], [-1.92, 3.33, 12.88], [3.84, 0.0, 12.88], [1.92, 3.33, 12.88], [0.0, 4.44, 13.66], [1.92, 1.11, 13.66], [3.84, 4.44, 13.66], [5.76, 1.11, 13.66], [1.92, 1.11, 16.01], [0.0, 4.44, 16.01], [5.76, 1.11, 16.01], [3.84, 4.44, 16.01], [1.92, 5.55, 16.8], [3.84, 2.22, 16.8], [-1.92, 5.55, 16.8], [0.0, 2.22, 16.8], [3.84, 2.22, 19.15], [1.92, 5.55, 19.15], [0.0, 2.22, 19.15], [-1.92, 5.55, 19.15], [0.0, 0.0, 19.94], [-1.92, 3.33, 19.94], [3.84, 0.0, 19.94], [1.92, 3.33, 19.94], [-1.92, 3.33, 22.29], [0.0, 0.0, 22.29], [1.92, 3.33, 22.29], [3.84, 0.0, 22.29], [1.92, 1.11, 23.07], [0.0, 4.44, 23.07], [5.76, 1.11, 23.07], [3.84, 4.44, 23.07], [0.02, 4.45, 25.43], [1.92, 1.11, 25.42], [3.82, 4.45, 25.43], [5.76, 1.08, 25.43], [3.85, 2.22, 26.15], [1.92, 5.54, 26.4], [-0.01, 2.22, 26.15], [-1.92, 5.54, 26.15], [1.92, 5.54, 28.9], [3.97, 2.29, 28.47], [-1.92, 5.4, 28.47], [-0.13, 2.29, 28.47], [5.76, 3.32, 29.53], [0.11, 0.06, 29.35], [1.92, 3.19, 29.35], [3.73, 0.06, 29.35], [1.92, 1.11, 30.5], [5.73, 3.36, 56.82], [5.73, 1.17, 54.36], [3.81, 4.42, 54.39], [3.81, 2.23, 53.0], [1.89, 5.6, 53.03], [3.81, 0.01, 51.68], [5.73, 3.36, 51.67], [-0.03, 4.46, 49.1], [5.74, 1.13, 49.1], [3.81, 2.24, 46.51], [1.89, 5.57, 46.51], [5.73, 3.35, 45.16], [3.81, 0.02, 45.16], [5.73, 1.13, 43.81], [-0.03, 4.46, 43.81], [1.89, 5.57, 41.22], [3.81, 2.24, 41.22], [5.74, 3.35, 38.61], [3.81, 0.02, 38.65], [-0.0, 4.48, 37.26], [5.74, 1.1, 37.26], [-0.03, 2.24, 35.94], [1.89, 5.57, 35.95], [5.74, 3.35, 33.51], [1.89, 3.36, 56.82], [1.89, 1.17, 54.36], [-0.03, 4.42, 54.39], [-0.03, 2.23, 53.0], [-1.96, 5.6, 53.03], [7.65, 0.01, 51.68], [1.89, 3.36, 51.67], [3.81, 4.46, 49.1], [1.89, 1.13, 49.1], [-0.03, 2.24, 46.51], [-1.95, 5.57, 46.51], [1.89, 3.35, 45.16], [7.66, 0.02, 45.16], [1.89, 1.13, 43.81], [3.81, 4.46, 43.81], [-1.95, 5.57, 41.22], [-0.03, 2.24, 41.22], [1.89, 3.35, 38.65], [7.66, 0.02, 38.65], [3.78, 4.48, 37.26], [1.89, 1.13, 37.39], [3.82, 2.24, 35.94], [-1.95, 5.56, 35.94], [1.89, 1.13, 33.48]], "largest_force_eV_per_A": 0.012}, "notes_on_the_results": {"warnings": ["Alone, the slab of GaP has states deep in its gap, as a face that isn't fully reconstructed does. Its bare levels, the dipole and the work may therefore be far from a real surface's, and so may the line-up where the crystals hardly bond.", "Sr₂NI's bare levels, and so the dipole, are those of its partly filled plane, and may be far from a real surface's. So may the line-up, where the crystals hardly bond.", "The joined cell has rearranged, moving an atom of Ga in GaP by 2.5 Å and an atom of I in Sr₂NI by 2.2 Å, and another search could end elsewhere.", "Alone, the slab of GaP has rearranged, moving an atom of Ga by 2.5 Å. Its bare levels are that slab's, and the work is measured against it.", "Alone, the slab of Sr₂NI has rearranged, moving an atom of I by 2.2 Å, much as in the joined cell. Its bare levels are that slab's, and the work is measured against it."]}, "run_times": ["structure search with the learned potential PET-MAD and D3 (112 atoms): 199 s on 16 vCPUs (Intel Xeon).", "r²SCAN+rVV10 potentials and edges of a bulk crystal in our DFT code, 2 runs (2 to 4 atoms): 3 to 5 s each on 16 vCPUs (AMD EPYC).", "HSE06 band edges of a bulk crystal in our DFT code, 2 runs (2 to 4 atoms): 7 to 8 s each on 16 vCPUs (AMD EPYC, Intel Xeon).", "r²SCAN+rVV10 relaxation of a slab in our DFT code, 5 runs (48 to 112 atoms): 97 to 1,009 s each on 16 vCPUs (AMD EPYC, Intel Xeon).", "r²SCAN+rVV10 single point of a slab in our DFT code, 5 runs (48 to 112 atoms): 33 to 225 s each on 16 vCPUs (AMD EPYC, Intel Xeon)."]}